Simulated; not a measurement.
{"material": "Immm V₃B₄(001) on Fm-3m CoO(100)", "family": "metals on semiconductors and insulators", "design": {"substrate": "CoO", "film": "V3B4", "fit": 1}, "method": "One abrupt interface between two stoichiometric slabs in vacuum, at 0 K, with the film strained to the substrate. Indices are on the axes of each space group's standard setting. Each crystal was relaxed beforehand in r²SCAN+rVV10 in VASP. The learned potential PET-MAD ranked its faces and endings, and with D3 chose the arrangement, and but for magnetic metals and some other magnets set the film's thinning and inner displacements and each slab's far face, which DFT holds as they are. r²SCAN+rVV10 in our DFT code (PAW, 480 eV, dipole correction) relaxed up to 6 Å on each side of the interface, and the same atoms of each slab alone, for up to three pairs of endings. The values are those of the pair with the highest work of separation less the cost of its two cuts, which is the potential's less what the bare slabs gain in DFT. V₃B₄, which isn't taken to be a magnet, has no spin as a bare slab in those relaxations. Where that lowers it, the joined cell is also started from the lowest slab's spins, in both directions. Each cell's lowest state counts, and those single points give the energies and the levels. Band edges are those of the unstrained bulk crystals in HSE06, plus any spin–orbit shift, lined up by the atoms' potentials in each slab's middle, and followed to the interface along any field there.", "check_against_measurements": {"summary": "The barriers were compared with published measurements on 249 pairs, whatever face was measured and with a pair's two barriers related by its measured gap, and were 0.45 eV off for electrons and 0.53 for holes (root mean square), with the largest misses on wide gaps. Their differences between two substrates under one metal beat predicting none, though for electrons only narrowly without the gaps of over 5 eV, but those between two metals on one substrate didn't: they were 0.44 eV off against 0.38, though 70% of those measured at 0.2 eV or more had the right sign. The works were compared with those of 62 pairs, mostly from liquid drops on ceramics or glass and then raised by 28% (the median by which the solid metals' calculated surface energies exceed their liquids' measured surface tensions), and were 0.76 J/m² too high on average, most of all on nitrides, SiC and diamond, and their differences were worse than predicting none (1.04 against 0.54 J/m²). The dipole is unchecked. Where two metals' barriers were calculated to differ by 0.65 eV or more, the measured difference was typically a third of that, so a ranking of metals is the calculation's, and may not hold in real contacts. The 25 electron barriers that were calculated at 0.6 eV or less, with 1.5 eV or more for holes, were 0.5 eV too low on average. About a fifth of the library was added after this comparison: most of its magnets, ordered alloys and semimetals, every crystal of over 24 atoms, and those with Pr, Nd or a noble gas. Eleven electron barriers with those metals, seven of them Cr's, were then 0.77 eV off, or 0.43 without Cr on BN, which was 2.2 eV too low. Three more were stopped unfinished.", "properties": {"electron barrier": {"bar": "missed, with an error in a change of substrate of 0.63 eV, against a bar of 0.40 and 1.31 for predicting no change", "least_change_taken_as_resolved": "0.65 eV"}, "hole barrier": {"bar": "missed, with an error in a change of substrate of 0.80 eV, against a bar of 0.40 and 1.71 for predicting no change", "least_change_taken_as_resolved": "0.8 eV"}}, "failed": {"a barrier's change between two metals on one substrate": "an error of 0.44 eV, against a bar of 0.40 and 0.38 for predicting no change", "work of separation": "an error in a change of 1.04 J/m², against a bar of 0.45 and 0.54 for predicting no change"}}, "known_limit": "Against measurements of liquid metals on crystals with a gap, this method's works of separation did worse than predicting no change. They are those of ideal, clean faces, and can be many times the measured ones, above all on diamond, SiC and nitrides. Our DFT code often warns that a k-mesh, which is shifted off Γ, lacks the crystal's symmetry. For 107 bulk crystals with that warning, the HSE06 gaps were within 0.1 eV of VASP's. Its effect on the slabs is untested.", "warnings": ["HSE06 can miss a magnet's gap by over 1 eV. It makes those of iron(III)'s and chromium(III)'s oxides too wide, and those of manganese(II)'s compounds too narrow.", "Nothing tests how far the two crystals would react in time, or whether this interface could be grown. Other faces, endings or oxygen contents can give very different values."], "caution": "Some of these results are doubtful; see the notes after them.", "substrate": {"formula": "CoO", "space_group": "Fm-3m", "lattice_lengths_A": [4.215, 4.215, 4.215], "face": "(100)", "cells_in_the_ending": 1, "outer_planes_before_relaxing": "Co₂O₂, Co₂O₂ at 2.1 Å", "on_the_relaxed_bare_face": "each element's outermost atom lies at a depth of 0.0 Å for O and 0.0 Å for Co", "space_group_note": "The group is that without the spins. The cell was relaxed in a magnetic order of lower symmetry.", "hse06_gap_eV": 3.72, "r2scan_rvv10_gap_without_spin_orbit_coupling_eV": 0.93, "spin_orbit_coupling_included": false, "bare_ionisation_energy_eV": 5.28, "bare_electron_affinity_eV": 1.56}, "film": {"formula": "V3B4", "space_group": "Immm", "lattice_lengths_A": [2.967, 3.022, 13.148], "face": "(001)", "cells_in_the_ending": 1, "outer_planes_before_relaxing": "V, B at 0.7 Å, B at 1.6 Å, V at 2.5 Å", "on_the_relaxed_bare_face": "each element's outermost atom lies at a depth of 0.0 Å for V and 0.6 Å for B", "note": "The lattice lengths are the unstrained crystal's, and the bare levels the strained film's.", "bare_work_function_eV": 3.7}, "fit": "2 cells of V₃B₄(001) on 1 of CoO(100), with [010] along [011], in 17.8 Å² and 72 atoms; the film is strained by +0.4% and −1.3% in the plane and +0.4% along its normal", "values": {"electron_barrier_eV": 2.08, "hole_barrier_eV": 1.65, "work_of_separation_J_per_m2": 5.15, "shortest_distance_across_A": 1.89, "interface_dipole_eV": 0.06}, "standard_errors": {}, "definitions": {"electron_barrier_eV": "The substrate's conduction edge less the Fermi level.", "hole_barrier_eV": "The Fermi level less the substrate's valence edge.", "work_of_separation_J_per_m2": "The energy to part the interface into two relaxed slabs, with the film still strained.", "shortest_distance_across_A": "The shortest distance between an atom of the substrate and one of the film.", "interface_dipole_eV": "How far joining raises the film's levels against the substrate's, from where a common vacuum level puts them."}, "search": ["the learned potential PET-MAD, with D3's dispersion, relaxed 32 placings, and has a work of separation of 3.41 J/m² for this one", "CoO ends, before relaxing and in one cell of its face, in Co₂O₂, Co₂O₂ at 2.1 Å", "V₃B₄ ends, before relaxing and in one cell of its face, in V, B at 0.7 Å, B at 1.6 Å, V at 2.5 Å", "the potential has no spin, and was given Mg in place of Co"], "other_endings": [], "bonding": "shortest distance across 1.89 Å (V–O, the film's atom first); contacts within 1.17 times their covalent radii and 0.7 Å of both atoms' shortest: V–O 11.3 per nm² at 1.89 Å, B–Co 11.3 per nm² at 2.28 Å", "magnetism": ["bulk CoO is antiferromagnetic, with 2.6 µB on Co, which came lowest from 3 collinear starts in VASP's r²SCAN before it was relaxed; longer and non-collinear orders weren't tried, and the real crystal's may differ", "in our DFT code, by Hirshfeld's partition and not in VASP's spheres, its magnetic atoms nearest the interface have 2.0 µB on Co, against 2.6 µB on Co at the bare face; inside the slab they have 2.5 µB on Co", "CoO's cells are counted as magnetic ones, and its slab's moments needn't cancel", "in their lowest states, the joined cell has −3.2 µB, and its parts 0.1"], "moments_of_the_structures_atoms_bohr_magnetons": [2.58, 0.05, -2.58, -0.05, 2.53, -0.01, -2.53, 0.01, 2.52, 0.0, -2.52, -0.0, 2.53, -0.0, -2.53, 0.0, 2.53, 0.0, -2.53, -0.0, 2.53, -0.0, -2.53, 0.0, 2.53, -0.0, -2.53, 0.0, 2.53, -0.0, -2.53, 0.0, 2.53, 0.0, -2.53, -0.0, 2.55, -0.01, -2.55, 0.01, 1.99, -0.03, -2.0, 0.03, -1.5, -0.05, -0.02, -0.02, -0.01, 0.0, -0.01, 0.01, 0.0, 0.0, 0.03, -0.0, 0.0, -0.03, -1.51, -0.05, -0.02, -0.02, -0.01, 0.0, -0.02, 0.02, -0.0, 0.0, -0.01, 0.0, -0.0, 0.05], "structure": {"cell_A": [[2.982, 0.0, 0.0], [0.0, 5.957, 0.0], [0.0, 0.0, 48.0]], "symbols": "Co O Co O Co O Co O Co O Co O Co O Co O Co O Co O Co O Co O Co O Co O Co O Co O Co O Co O Co O Co O Co O Co O V B B V B B V V B B V B B V V B B V B B V V B B V B B V", "substrate_atoms": 44, "positions_from_the_learned_potential_A": [[2.98, 2.95, 6.86], [1.49, 4.44, 6.85], [2.98, 5.93, 6.87], [1.49, 1.46, 6.85], [1.49, 4.44, 8.94], [2.98, 5.93, 8.96], [1.49, 1.46, 8.94], [2.98, 2.95, 8.96], [2.98, 5.93, 11.03], [1.49, 1.46, 11.05], [2.98, 2.95, 11.03], [1.49, 4.44, 11.05], [1.49, 1.46, 13.12], [2.98, 2.95, 13.12], [1.49, 4.44, 13.12], [2.98, 5.93, 13.12], [2.98, 2.96, 15.23], [1.49, 4.45, 15.23], [2.98, 5.93, 15.23], [1.49, 1.47, 15.23], [1.49, 4.45, 17.34], [2.98, 5.94, 17.34], [1.49, 1.47, 17.34], [2.98, 2.96, 17.34], [2.98, 5.94, 19.45], [1.49, 1.47, 19.45], [2.98, 2.96, 19.45], [1.49, 4.45, 19.45], [1.49, 1.48, 21.55], [2.98, 2.97, 21.55], [1.49, 4.46, 21.55], [2.98, 5.95, 21.55], [0.0, 2.97, 23.64], [1.49, 4.46, 23.64], [0.0, 5.94, 23.64], [1.49, 1.48, 23.63], [1.49, 4.46, 25.72], [0.0, 5.95, 25.73], [1.49, 1.48, 25.72], [0.0, 2.97, 25.73], [0.0, 5.94, 27.85], [1.5, 1.48, 27.76], [0.0, 2.97, 27.85], [1.5, 4.45, 27.76], [0.0, 5.94, 41.15], [1.49, 1.47, 40.63], [1.49, 5.94, 39.66], [0.0, 1.47, 38.76], [1.49, 5.94, 37.93], [1.5, 1.47, 37.0], [0.0, 2.96, 36.32], [1.5, 1.48, 34.68], [0.0, 2.96, 34.01], [0.0, 1.47, 33.08], [1.5, 5.94, 32.22], [0.01, 1.48, 31.35], [0.01, 2.96, 30.39], [1.5, 1.48, 29.83], [0.0, 2.96, 41.15], [1.49, 4.45, 40.63], [1.49, 2.96, 39.66], [0.0, 4.45, 38.76], [1.49, 2.96, 37.93], [1.5, 4.45, 37.0], [0.0, 5.94, 36.32], [1.5, 4.45, 34.68], [0.0, 5.94, 34.01], [0.01, 4.45, 33.08], [1.5, 2.96, 32.22], [0.01, 4.45, 31.35], [0.01, 5.94, 30.39], [1.5, 4.45, 29.83]], "relaxed_positions_A": [[2.98, 2.95, 6.86], [1.49, 4.44, 6.85], [2.98, 5.93, 6.87], [1.49, 1.46, 6.85], [1.49, 4.44, 8.94], [2.98, 5.93, 8.96], [1.49, 1.46, 8.94], [2.98, 2.95, 8.96], [2.98, 5.93, 11.03], [1.49, 1.46, 11.05], [2.98, 2.95, 11.03], [1.49, 4.44, 11.05], [1.49, 1.46, 13.12], [2.98, 2.95, 13.12], [1.49, 4.44, 13.12], [2.98, 5.93, 13.12], [2.98, 2.96, 15.23], [1.49, 4.45, 15.23], [2.98, 5.93, 15.23], [1.49, 1.47, 15.23], [1.49, 4.45, 17.34], [2.98, 5.94, 17.34], [1.49, 1.47, 17.34], [2.98, 2.96, 17.34], [2.98, 5.94, 19.45], [1.49, 1.47, 19.45], [2.98, 2.96, 19.45], [1.49, 4.45, 19.45], [1.49, 1.48, 21.55], [2.98, 2.97, 21.55], [1.49, 4.46, 21.55], [2.98, 5.95, 21.55], [0.0, 2.97, 23.68], [1.49, 4.46, 23.66], [0.0, 5.95, 23.68], [1.49, 1.48, 23.66], [1.49, 4.46, 25.76], [0.0, 5.94, 25.81], [1.49, 1.48, 25.76], [0.0, 2.97, 25.81], [0.0, 5.95, 28.07], [1.5, 1.48, 27.81], [0.0, 2.97, 28.07], [1.5, 4.46, 27.81], [0.0, 5.94, 41.09], [1.49, 1.47, 40.57], [1.49, 5.94, 39.6], [0.0, 1.48, 38.7], [1.49, 5.94, 37.87], [1.5, 1.47, 36.94], [0.0, 2.96, 36.26], [1.5, 1.48, 34.62], [0.0, 2.96, 33.94], [0.0, 1.48, 33.01], [1.5, 5.94, 32.15], [0.0, 1.48, 31.28], [0.0, 2.97, 30.36], [1.5, 1.48, 29.7], [0.0, 2.96, 41.09], [1.49, 4.45, 40.57], [1.49, 2.96, 39.6], [0.0, 4.45, 38.7], [1.49, 2.96, 37.87], [1.5, 4.45, 36.94], [0.0, 5.94, 36.26], [1.5, 4.45, 34.62], [0.0, 5.94, 33.94], [0.0, 4.45, 33.01], [1.5, 2.97, 32.15], [0.0, 4.45, 31.28], [0.0, 5.94, 30.36], [1.5, 4.46, 29.7]], "largest_force_eV_per_A": 0.043}, "spins_of_the_non_magnet": ["from spins opposed from plane to plane, V₃B₄'s bare slab keeps up to 1.6 µB on V, by Hirshfeld's partition, and 0.1 µB in all, and lies 0.51 J/m² below its state with no spin", "from that slab's spins, the joined cell gains 0.12 J/m²"], "notes_on_the_results": {"warnings": ["CoO's d shells can be filled in several ways of nearly equal energy, and no lower one was sought, in the bulk or in a slab. Its gap and the work are less sure for that.", "The atoms weren't relaxed again with those spins, and only a few collinear starts were tried. r²SCAN often favours magnetism too much, and the real crystal may have none.", "These values can't be compared with those of a calculation that gives V₃B₄ no spin.", "The comparison with measurements was made on an earlier build than these single points, and wasn't repeated on theirs."]}, "run_times": ["structure search with the learned potential PET-MAD and D3 (72 atoms): 154 s on 16 vCPUs (AMD EPYC).", "r²SCAN+rVV10 potentials and edges of a bulk crystal in our DFT code (4 atoms): 25 s on 16 vCPUs (AMD EPYC).", "HSE06 band edges of a bulk crystal in our DFT code (4 atoms): 16 s on 16 vCPUs (Intel Xeon).", "r²SCAN+rVV10 relaxation of a slab in our DFT code, 3 runs (28 to 72 atoms): 28 to 636 s each on 16 vCPUs (AMD EPYC, Intel Xeon).", "r²SCAN+rVV10 single point of a slab in our DFT code (72 atoms): 276 s on 60 vCPUs (Intel Xeon).", "r²SCAN+rVV10 single point of a slab in our DFT code, 2 runs (28 to 44 atoms): 13 to 192 s each on 16 vCPUs (AMD EPYC).", "r²SCAN+rVV10 single point of a slab in our DFT code (28 atoms): 25 s on 8 vCPUs (AMD EPYC).", "r²SCAN+rVV10 single point of a slab, with spin, in our DFT code, 3 runs (28 atoms): 53 to 131 s each on 8 vCPUs (AMD EPYC).", "r²SCAN+rVV10 single point of a slab, with spin, in our DFT code, 3 runs (72 atoms): 226 to 385 s each on 32 vCPUs (AMD EPYC, Intel Xeon).", "r²SCAN+rVV10 single point of a slab, with spin, in our DFT code (44 atoms): 176 s on 16 vCPUs (AMD EPYC).", "potentials and band edges of a bulk crystal in our DFT code, in r²SCAN+rVV10 (4 atoms): 7 s on 16 vCPUs (Intel Xeon).", "HSE06 band edges of CoO, at listed points and over the zone, in our DFT code (4 atoms): 13 s on 16 vCPUs (Intel Xeon)."]}